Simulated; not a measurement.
{"formula": "K2CuH2F8", "space_group": "P2_1/c", "property": "band gap", "method": {"name": "HSE06, without phonons or spin–orbit coupling", "program": "dft", "known_error": "In our tests on 44 magnetic insulators of 3d metals, HSE06 missed the measured gap, mostly an edge of absorption, by 0.7 eV on average, and was usually too wide."}, "notes": ["Excitations within a partly filled d shell can absorb light far below this gap.", "Coordinates of k are in the reciprocal axes of the conventional cell.", "The remaining notes are on the crystal's structure and ground state.", "r²SCAN can choose the wrong magnetic order, or give one to a crystal that really has none."], "caution": "The crystal's structure or ground state is in some doubt; see the notes after the results.", "values": {"band_gap_eV": 2.59, "gap_type": "direct", "valence_top_at": "zone-boundary point k = (0.5, 0, 0)", "conduction_bottom_at": "zone-boundary point k = (0.5, 0, 0)", "least_direct_gap_eV": 2.59, "sizes_of_the_largest_moments_within_atomic_spheres_μB": {"Cu": 0.58, "F": 0.16}}, "structure": {"cell": {"a": 5.184, "b": 8.037, "c": 8.315, "beta": 92.65}, "sites": [["K", "4e", 0.4226, 0.1845, 0.7112], ["Cu", "2a", 0, 0, 0], ["H", "4e", 0.1374, 0.6706, 0.0536], ["F", "4e", 0.0932, 0.2291, 0.9608], ["F", "4e", 0.1647, 0.0079, 0.1921], ["F", "4e", 0.2855, 0.5668, 0.4123], ["F", "4e", 0.3007, 0.6098, 0.0613]], "relaxed_in": "r²SCAN", "starting_structure": "a guess, made by putting other elements into another crystal's structure, and relaxing or resizing it with learned potentials"}, "ground_state": {"method": "r²SCAN", "program": "dft", "energy_above_hull_meV_per_atom": 0, "band_gap_eV": 0.93, "magnetic_order": "ferromagnetic", "kind_of_order_is_decided_in_this_method": false}, "notes_on_the_results": {"notes": ["Both edges belong to the majority spin.", "The remaining notes are on the crystal's structure and ground state.", "The magnetic order is undecided, since the lowest states are too close to rank with confidence."]}, "run_times": {"this_property": ["HSE06 single point with band energies (26 atoms, 24 k-points, bands at 5 k-points, spin-polarised): 63 s on 16 vCPUs (Intel Xeon)."]}}